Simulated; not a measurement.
{"material": "R-3m NaTlO₂(10-11) on P6₃mc AlN(10-10)", "family": "junctions of semiconductors and insulators", "design": {"substrate": "AlN", "film": "NaTlO2", "fit": 1}, "method": "One abrupt interface between two stoichiometric slabs in vacuum, at 0 K, with the film strained to the substrate. Indices are on the axes of each space group's standard setting. Each crystal was relaxed beforehand in r²SCAN+rVV10 in VASP. The learned potential PET-MAD ranked its faces and endings, and with D3 chose the arrangement, and but for magnetic metals and some other magnets set the film's thinning and inner displacements and each slab's far face, which DFT holds as they are. r²SCAN+rVV10 in our DFT code (PAW, 480 eV, dipole correction) relaxed up to 6 Å on each side of the interface, and the same atoms of each slab alone, for up to three pairs of endings. The values are those of the pair with the highest work of separation less the cost of its two cuts, which is the potential's less what the bare slabs gain in DFT. Band edges are those of the unstrained bulk crystals in HSE06, plus any spin–orbit shift from r²SCAN in VASP, lined up by the atoms' potentials in each slab's middle, and followed to the interface along any field there.", "check_against_measurements": {"summary": "The valence offsets were compared with published measurements on 103 pairs, whatever face was measured, and the conduction offsets on 40, many of them derived from measured gaps. They were 0.91 and 0.93 eV off (root mean square). Half of the valence offsets were within 0.38 eV, but 19 missed by over 1 eV, and the worst by 3.9 eV. Sorted afterwards, those with a face that is said to be made neutral by a partly filled plane, or with a warning of a field, did no better than predicting no change, and those with a gap of over 6 eV were about 1.2 eV off. The work and the dipole are unchecked. About a fifth of the library was added after this comparison: most of its magnets, ordered alloys and semimetals, every crystal of over 24 atoms, and those with Pr, Nd or a noble gas.", "properties": {"valence offset": {"bar": "missed, with a mean error in a change of 0.92 eV, against a bar of 0.35 and 1.76 for predicting no change", "least_change_taken_as_resolved": "0.95 eV"}, "conduction offset": {"bar": "missed, with a mean error in a change of 0.70 eV, against a bar of 0.35 and 1.42 for predicting no change", "least_change_taken_as_resolved": "0.95 eV"}}}, "known_limit": "Our DFT code often warns that a k-mesh, which is shifted off Γ, lacks the crystal's symmetry. For 107 bulk crystals with that warning, the HSE06 gaps were within 0.1 eV of VASP's. Its effect on the slabs is untested.", "warnings": ["Nothing tests how far the two crystals would react in time, or whether this interface could be grown. Other faces, endings or oxygen contents can give very different values."], "caution": "Some of these results are doubtful; see the notes after them.", "substrate": {"formula": "AlN", "space_group": "P6_3mc", "lattice_lengths_A": [3.102, 3.102, 4.972], "face": "(10-10)", "cells_in_the_ending": 1, "outer_planes_before_relaxing": "AlN, AlN at 0.9 Å, AlN at 2.7 Å", "on_the_relaxed_bare_face": "each element's outermost atom lies at a depth of 0.0 Å for N and 0.2 Å for Al", "hse06_gap_eV": 5.64, "r2scan_rvv10_gap_without_spin_orbit_coupling_eV": 4.88, "spin_orbit_coupling_included": false, "bare_ionisation_energy_eV": 6.85, "bare_electron_affinity_eV": 1.21}, "film": {"formula": "NaTlO2", "space_group": "R-3m", "lattice_lengths_A": [3.357, 3.357, 16.242], "face": "(10-11)", "cells_in_the_ending": 2, "outer_planes_before_relaxing": "Na, O₂ at 0.7 Å, Tl₂ at 1.4 Å, O₂ at 2.2 Å", "on_the_relaxed_bare_face": "each element's outermost atom lies at a depth of 0.0 Å for Na, 0.5 Å for O and 1.2 Å for Tl", "note": "The lattice lengths are the unstrained crystal's, and the bare levels the strained film's.", "hse06_gap_eV": 1.83, "r2scan_rvv10_gap_without_spin_orbit_coupling_eV": 1.05, "spin_orbit_coupling_included": true, "bare_ionisation_energy_eV": 5.6, "bare_electron_affinity_eV": 3.77}, "fit": "4 cells of NaTlO₂(10-11) on 5 of AlN(10-10), with [01-1-1] along [1-21-3], in 77.1 Å² and 268 atoms; the film is strained by +4.1% and +0.3% in the plane and −1.3% along its normal", "values": {"valence_offset_eV": -0.27, "conduction_offset_eV": -4.09, "work_of_separation_J_per_m2": 1.58, "shortest_distance_across_A": 1.79, "interface_dipole_eV": -1.52, "alignment": "staggered (type II), with the lower conduction edge in NaTlO₂ and the higher valence edge in AlN"}, "standard_errors": {}, "definitions": {"valence_offset_eV": "The film's valence edge less the substrate's.", "conduction_offset_eV": "The film's conduction edge less the substrate's.", "work_of_separation_J_per_m2": "The energy to part the interface into two relaxed slabs, with the film still strained.", "shortest_distance_across_A": "The shortest distance between an atom of the substrate and one of the film.", "interface_dipole_eV": "How far joining raises the film's levels against the substrate's, from where a common vacuum level puts them."}, "search": ["the learned potential PET-MAD, with D3's dispersion, relaxed 32 placings, and has a work of separation of 1.68 J/m² for this one", "AlN ends, before relaxing and in one cell of its face, in AlN, AlN at 0.9 Å, AlN at 2.7 Å", "NaTlO₂(10-11) is made neutral by a partly filled outer plane, and ends, before relaxing and in 2 cells of its face, in Na, O₂ at 0.7 Å, Tl₂ at 1.4 Å, O₂ at 2.2 Å"], "other_endings": [], "bonding": "shortest distance across 1.79 Å (O–Al, the film's atom first); contacts within 1.17 times their covalent radii and 0.7 Å of both atoms' shortest: O–Al 3.9 per nm² at 1.79–1.82 Å, Na–N 3.9 per nm² at 2.20–2.77 Å, Tl–N 2.6 per nm² at 2.37–2.40 Å, Na–Al 2.6 per nm² at 2.73–2.89 Å", "structure": {"cell_A": [[3.102, 4.972, 0.0], [-12.406, 4.972, 0.0], [0.0, 0.0, 53.76]], "symbols": "Al N Al N Al N Al N Al N Al N Al N Al N Al N Al N Al N Al N Al N Al N Al N Al N Al N Al N Al N Al N Al N Al N Al N Al N Al N Al N Al N Al N Al N Al N Al N Al N Al N Al N Al N Al N Al N Al N Al N Al N Al N Al N Al N Al N Al N Al N Al N Al N Al N Al N Al N Al N Al N Al N Al N Al N Al N Al N Al N Al N Al N Al N Al N Al N Al N Al N Al N Al N Al N Al N Na O O Tl Tl O O Na Na O O Tl Tl O O Na Na O O Tl Tl O O Na Na O O Tl Tl O O Na Na O O Tl Tl O O Na Na O O Tl Tl O O Na Na O O Tl Tl O O Na Na O O Tl Tl O O Na Na O O Tl Tl O O Na Na O O Tl Tl O O Na Na O O Tl Tl O O Na Na O O Tl Tl O O Na Na O O Tl Tl O O Na Na O O Tl Tl O O Na Na O O Tl Tl O O Na Na O O Tl Tl O O Na", "substrate_atoms": 140, "positions_from_the_learned_potential_A": [[-9.31, 4.84, 6.74], [-6.2, 8.06, 6.54], [-7.75, 7.48, 7.31], [-7.76, 5.58, 7.37], [-10.86, 4.95, 9.22], [-7.76, 8.04, 9.18], [-9.31, 7.46, 10.06], [-9.31, 5.56, 10.07], [-9.3, 4.96, 11.86], [-6.2, 8.04, 11.86], [-7.75, 7.45, 12.76], [-7.75, 5.55, 12.76], [-10.86, 4.96, 14.55], [-7.75, 8.04, 14.55], [-9.3, 7.45, 15.44], [-9.3, 5.55, 15.44], [-9.3, 4.96, 17.24], [-6.2, 8.04, 17.24], [-7.75, 7.45, 18.13], [-7.75, 5.55, 18.13], [-10.84, 4.96, 19.91], [-7.75, 8.03, 19.92], [-9.3, 7.45, 20.83], [-9.32, 5.55, 20.82], [-9.39, 4.99, 22.68], [-6.29, 8.04, 22.68], [-7.85, 7.37, 23.6], [-7.81, 5.49, 23.47], [-6.21, 4.84, 6.74], [-6.2, 3.09, 6.54], [-4.65, 7.48, 7.31], [-4.65, 5.58, 7.37], [-7.76, 4.95, 9.22], [-4.65, 8.04, 9.18], [-6.2, 7.46, 10.06], [-6.2, 5.56, 10.07], [-6.2, 4.96, 11.86], [-6.2, 3.07, 11.86], [-4.65, 7.45, 12.76], [-4.65, 5.55, 12.76], [-7.75, 4.96, 14.55], [-4.65, 8.04, 14.55], [-6.2, 7.45, 15.44], [-6.2, 5.55, 15.44], [-6.2, 4.96, 17.24], [-6.2, 3.07, 17.24], [-4.65, 7.45, 18.13], [-4.65, 5.55, 18.13], [-7.76, 4.96, 19.95], [-4.66, 8.02, 19.96], [-6.24, 7.43, 20.84], [-6.22, 5.53, 20.86], [-6.2, 4.96, 22.73], [-6.13, 3.05, 22.7], [-4.67, 7.39, 23.23], [-4.61, 5.63, 23.36], [-3.1, 4.84, 6.74], [-3.1, 3.09, 6.54], [-4.65, 2.5, 7.31], [-1.55, 5.58, 7.37], [-4.65, 4.95, 9.22], [-4.65, 3.06, 9.18], [-6.2, 2.49, 10.06], [-3.1, 5.56, 10.07], [-3.1, 4.96, 11.86], [-3.1, 3.07, 11.86], [-4.65, 2.48, 12.76], [-1.55, 5.55, 12.76], [-4.65, 4.96, 14.55], [-4.65, 3.07, 14.55], [-3.1, 7.45, 15.44], [-3.1, 5.55, 15.44], [-3.1, 4.96, 17.24], [-3.1, 3.07, 17.24], [-4.65, 2.48, 18.13], [-1.55, 5.55, 18.13], [-4.66, 4.99, 19.94], [-4.66, 3.09, 19.91], [-6.17, 2.49, 20.83], [-3.07, 5.57, 20.8], [-3.09, 4.97, 22.6], [-3.13, 3.09, 22.58], [-4.56, 2.35, 23.57], [-1.51, 5.44, 23.54], [-9.31, 9.81, 6.74], [-9.31, 8.06, 6.54], [1.55, 2.5, 7.31], [-10.86, 5.58, 7.37], [1.55, 4.95, 9.22], [1.55, 3.06, 9.18], [-0.0, 2.49, 10.06], [-0.0, 0.59, 10.07], [-9.3, 9.94, 11.86], [-9.3, 8.04, 11.86], [-10.86, 7.45, 12.76], [-10.86, 5.55, 12.76], [1.55, 4.96, 14.55], [1.55, 3.07, 14.55], [0.0, 2.48, 15.44], [0.0, 0.58, 15.44], [-9.3, 9.94, 17.24], [-9.3, 8.04, 17.24], [-10.86, 7.45, 18.13], [-10.86, 5.55, 18.13], [1.56, 4.97, 19.91], [1.57, 3.08, 19.9], [0.02, 2.48, 20.74], [0.01, 0.6, 20.75], [0.04, 0.07, 22.57], [-9.28, 8.1, 22.58], [1.54, 2.56, 23.41], [-10.89, 5.68, 23.48], [-0.0, 4.84, 6.74], [-0.0, 3.09, 6.54], [-1.55, 2.5, 7.31], [1.55, 5.58, 7.37], [-1.55, 4.95, 9.22], [-1.55, 3.06, 9.18], [-3.1, 2.49, 10.06], [-0.0, 5.56, 10.07], [-0.0, 4.96, 11.86], [-0.0, 3.07, 11.86], [-1.55, 2.48, 12.76], [1.55, 5.55, 12.76], [-1.55, 4.96, 14.55], [-1.55, 3.07, 14.55], [-3.1, 2.48, 15.44], [0.0, 5.55, 15.44], [-0.0, 4.96, 17.24], [-0.0, 3.07, 17.24], [-1.55, 2.48, 18.13], [1.55, 5.55, 18.13], [-1.54, 4.97, 19.91], [-1.56, 3.07, 19.9], [-3.12, 2.48, 20.77], [-0.01, 5.57, 20.79], [0.06, 4.98, 22.61], [0.02, 3.13, 22.48], [-1.52, 2.46, 23.17], [-1.51, 0.71, 23.34], [-9.22, 4.92, 47.22], [0.74, 4.73, 46.69], [-9.19, 7.12, 46.71], [-9.61, 9.07, 46.07], [-7.05, 6.72, 46.0], [-7.04, 8.8, 45.4], [-0.15, 1.2, 45.31], [-0.07, 3.69, 44.6], [-10.21, 6.19, 44.62], [-10.08, 8.49, 43.88], [-7.73, 6.08, 43.87], [-7.85, 8.22, 43.21], [-0.87, 0.73, 43.19], [-0.96, 2.92, 42.48], [-11.04, 5.39, 42.49], [1.49, 2.78, 41.78], [-8.59, 5.27, 41.78], [-8.47, 7.61, 41.09], [1.61, 5.12, 41.09], [-6.26, 7.31, 40.37], [-11.69, 4.82, 40.37], [0.6, 2.04, 39.64], [-9.48, 4.52, 39.64], [-9.36, 6.86, 38.95], [0.72, 4.37, 38.95], [-6.91, 6.71, 38.27], [-9.24, 9.2, 38.27], [-0.05, 1.44, 37.54], [-7.02, 8.9, 37.54], [-10.24, 6.11, 36.81], [-0.16, 3.63, 36.81], [-7.8, 5.96, 36.13], [-10.12, 8.45, 36.13], [-0.7, 0.84, 35.44], [-7.68, 8.3, 35.44], [-10.89, 5.52, 34.72], [-0.81, 3.03, 34.72], [-8.68, 5.22, 33.99], [1.4, 2.73, 33.99], [1.52, 5.07, 33.3], [-8.56, 7.55, 33.3], [-11.55, 4.92, 32.62], [-1.47, 2.43, 32.62], [-9.33, 4.62, 31.89], [0.75, 2.13, 31.89], [0.63, 4.32, 31.16], [-9.45, 6.81, 31.16], [-9.33, 9.14, 30.48], [-7.0, 6.66, 30.48], [-9.97, 4.0, 29.79], [0.05, 1.56, 29.81], [-0.06, 3.72, 29.04], [-10.06, 6.16, 29.1], [-10.3, 8.3, 28.29], [-7.93, 5.93, 28.24], [-7.61, 8.17, 27.5], [-0.91, 0.69, 27.91], [-0.82, 3.16, 26.91], [-11.11, 5.41, 27.17], [1.32, 2.34, 26.42], [-8.15, 5.36, 25.88], [-8.22, 7.53, 25.34], [1.3, 3.6, 24.86], [-9.09, 9.62, 25.26], [-1.46, 4.92, 47.22], [-7.01, 4.73, 46.69], [-4.53, 2.15, 46.71], [-4.96, 4.1, 46.07], [-2.4, 1.75, 46.0], [-2.39, 3.83, 45.4], [-4.8, 6.17, 45.31], [-7.82, 3.69, 44.6], [-2.45, 6.19, 44.62], [-5.42, 3.52, 43.88], [0.02, 6.08, 43.87], [-3.2, 3.25, 43.21], [-5.52, 5.71, 43.19], [-5.61, 7.89, 42.48], [-3.28, 5.39, 42.49], [-6.27, 2.78, 41.78], [-0.84, 5.27, 41.78], [-3.82, 2.63, 41.09], [-6.15, 5.12, 41.09], [-1.61, 2.33, 40.37], [-3.93, 4.82, 40.37], [-4.05, 7.01, 39.64], [-1.72, 4.52, 39.64], [-4.71, 1.89, 38.95], [-7.03, 4.37, 38.95], [-2.26, 1.74, 38.27], [-4.59, 4.22, 38.27], [-4.7, 6.41, 37.54], [-2.37, 3.92, 37.54], [-2.49, 6.11, 36.81], [-7.92, 3.63, 36.81], [-0.04, 5.96, 36.13], [-5.47, 3.48, 36.13], [-5.35, 5.81, 35.44], [-3.03, 3.33, 35.44], [-3.14, 5.52, 34.72], [-5.46, 8.0, 34.72], [-0.93, 5.22, 33.99], [-6.35, 2.73, 33.99], [-6.24, 5.07, 33.3], [-3.91, 2.58, 33.3], [-3.79, 4.92, 32.62], [-6.12, 7.4, 32.62], [-1.58, 4.62, 31.89], [-3.9, 7.11, 31.89], [-7.12, 4.32, 31.16], [-1.69, 6.81, 31.16], [-4.68, 4.17, 30.48], [-2.35, 1.69, 30.48], [-2.23, 4.03, 29.76], [-4.55, 6.54, 29.76], [-7.75, 3.78, 29.04], [-2.3, 6.19, 29.08], [-5.47, 3.36, 28.45], [-0.13, 5.82, 28.05], [-3.1, 3.17, 27.61], [-5.48, 5.82, 27.77], [-5.3, 8.25, 26.89], [-2.95, 5.67, 26.94], [-6.21, 2.79, 26.4], [-0.87, 5.18, 25.9], [-4.16, 2.54, 25.31], [-6.09, 4.79, 25.87], [-4.04, 4.78, 25.31]], "relaxed_positions_A": [[-9.31, 4.84, 6.74], [-6.2, 8.06, 6.54], [-7.75, 7.48, 7.31], [-7.76, 5.58, 7.37], [-10.86, 4.95, 9.22], [-7.76, 8.04, 9.18], [-9.31, 7.46, 10.06], [-9.31, 5.56, 10.07], [-9.3, 4.96, 11.86], [-6.2, 8.04, 11.86], [-7.75, 7.45, 12.76], [-7.75, 5.55, 12.76], [-10.86, 4.96, 14.55], [-7.75, 8.04, 14.55], [-9.3, 7.45, 15.44], [-9.3, 5.55, 15.44], [-9.3, 4.96, 17.24], [-6.2, 8.04, 17.24], [-7.75, 7.45, 18.13], [-7.75, 5.55, 18.13], [-10.85, 4.96, 19.92], [-7.75, 8.03, 19.92], [-9.3, 7.45, 20.83], [-9.32, 5.54, 20.84], [-9.4, 4.98, 22.68], [-6.29, 8.04, 22.69], [-7.85, 7.37, 23.61], [-7.81, 5.49, 23.49], [-6.21, 4.84, 6.74], [-6.2, 3.09, 6.54], [-4.65, 7.48, 7.31], [-4.65, 5.58, 7.37], [-7.76, 4.95, 9.22], [-4.65, 8.04, 9.18], [-6.2, 7.46, 10.06], [-6.2, 5.56, 10.07], [-6.2, 4.96, 11.86], [-6.2, 3.07, 11.86], [-4.65, 7.45, 12.76], [-4.65, 5.55, 12.76], [-7.75, 4.96, 14.55], [-4.65, 8.04, 14.55], [-6.2, 7.45, 15.44], [-6.2, 5.55, 15.44], [-6.2, 4.96, 17.24], [-6.2, 3.07, 17.24], [-4.65, 7.45, 18.13], [-4.65, 5.55, 18.13], [-7.77, 4.96, 19.95], [-4.66, 8.02, 19.97], [-6.25, 7.43, 20.85], [-6.22, 5.53, 20.86], [-6.2, 4.96, 22.72], [-6.13, 3.05, 22.71], [-4.67, 7.38, 23.24], [-4.61, 5.62, 23.38], [-3.1, 4.84, 6.74], [-3.1, 3.09, 6.54], [-4.65, 2.5, 7.31], [-1.55, 5.58, 7.37], [-4.65, 4.95, 9.22], [-4.65, 3.06, 9.18], [-6.2, 2.49, 10.06], [-3.1, 5.56, 10.07], [-3.1, 4.96, 11.86], [-3.1, 3.07, 11.86], [-4.65, 2.48, 12.76], [-1.55, 5.55, 12.76], [-4.65, 4.96, 14.55], [-4.65, 3.07, 14.55], [-3.1, 7.45, 15.44], [-3.1, 5.55, 15.44], [-3.1, 4.96, 17.24], [-3.1, 3.07, 17.24], [-4.65, 2.48, 18.13], [-1.55, 5.55, 18.13], [-4.66, 4.99, 19.94], [-4.66, 3.09, 19.92], [-6.17, 2.49, 20.83], [-3.07, 5.56, 20.82], [-3.09, 4.96, 22.61], [-3.13, 3.08, 22.59], [-4.56, 2.36, 23.59], [-1.51, 5.44, 23.56], [-9.31, 9.81, 6.74], [-9.31, 8.06, 6.54], [1.55, 2.5, 7.31], [-10.86, 5.58, 7.37], [1.55, 4.95, 9.22], [1.55, 3.06, 9.18], [-0.0, 2.49, 10.06], [-0.0, 0.59, 10.07], [-9.3, 9.94, 11.86], [-9.3, 8.04, 11.86], [-10.86, 7.45, 12.76], [-10.86, 5.55, 12.76], [1.55, 4.96, 14.55], [1.55, 3.07, 14.55], [0.0, 2.48, 15.44], [0.0, 0.58, 15.44], [-9.3, 9.94, 17.24], [-9.3, 8.04, 17.24], [-10.86, 7.45, 18.13], [-10.86, 5.55, 18.13], [1.56, 4.97, 19.92], [1.57, 3.08, 19.91], [0.02, 2.48, 20.74], [0.01, 0.6, 20.76], [0.04, 0.07, 22.59], [-9.28, 8.1, 22.6], [1.54, 2.56, 23.42], [-10.89, 5.68, 23.51], [-0.0, 4.84, 6.74], [-0.0, 3.09, 6.54], [-1.55, 2.5, 7.31], [1.55, 5.58, 7.37], [-1.55, 4.95, 9.22], [-1.55, 3.06, 9.18], [-3.1, 2.49, 10.06], [-0.0, 5.56, 10.07], [0.0, 4.96, 11.86], [0.0, 3.07, 11.86], [-1.55, 2.48, 12.76], [1.55, 5.55, 12.76], [-1.55, 4.96, 14.55], [-1.55, 3.07, 14.55], [-3.1, 2.48, 15.44], [0.0, 5.55, 15.44], [0.0, 4.96, 17.24], [0.0, 3.07, 17.24], [-1.55, 2.48, 18.13], [1.55, 5.55, 18.13], [-1.54, 4.96, 19.91], [-1.56, 3.07, 19.91], [-3.12, 2.48, 20.78], [-0.01, 5.57, 20.8], [0.06, 4.98, 22.62], [0.01, 3.12, 22.5], [-1.52, 2.44, 23.18], [-1.51, 0.69, 23.38], [-9.22, 4.92, 47.21], [0.74, 4.72, 46.69], [-9.18, 7.12, 46.7], [-9.61, 9.07, 46.06], [-7.05, 6.72, 45.99], [-7.04, 8.8, 45.39], [-0.15, 1.19, 45.31], [-0.07, 3.68, 44.6], [-10.2, 6.19, 44.61], [-10.08, 8.49, 43.87], [-7.73, 6.07, 43.86], [-7.85, 8.22, 43.2], [-0.87, 0.73, 43.18], [-0.96, 2.92, 42.48], [-11.03, 5.38, 42.48], [1.49, 2.78, 41.77], [-8.59, 5.27, 41.77], [-8.47, 7.6, 41.09], [1.61, 5.12, 41.09], [-6.26, 7.3, 40.36], [-11.68, 4.82, 40.36], [0.61, 2.03, 39.63], [-9.47, 4.52, 39.63], [-9.36, 6.86, 38.95], [0.72, 4.37, 38.95], [-6.91, 6.71, 38.26], [-9.24, 9.19, 38.26], [-0.04, 1.44, 37.53], [-7.02, 8.89, 37.53], [-10.24, 6.11, 36.81], [-0.16, 3.62, 36.81], [-7.8, 5.96, 36.12], [-10.12, 8.45, 36.12], [-0.7, 0.84, 35.44], [-7.68, 8.3, 35.44], [-10.89, 5.51, 34.71], [-0.81, 3.03, 34.71], [-8.68, 5.21, 33.98], [1.4, 2.73, 33.98], [1.52, 5.06, 33.3], [-8.56, 7.55, 33.3], [-11.55, 4.92, 32.61], [-1.47, 2.43, 32.61], [-9.33, 4.62, 31.88], [0.75, 2.13, 31.88], [0.63, 4.32, 31.16], [-9.45, 6.8, 31.16], [-9.33, 9.14, 30.47], [-7.0, 6.65, 30.47], [-9.97, 4.0, 29.8], [0.04, 1.56, 29.83], [-0.06, 3.71, 29.01], [-10.05, 6.16, 29.09], [-10.32, 8.28, 28.27], [-7.93, 5.92, 28.27], [-7.62, 8.15, 27.49], [-0.93, 0.69, 27.9], [-0.84, 3.15, 26.91], [-11.13, 5.4, 27.21], [1.3, 2.28, 26.37], [-8.17, 5.33, 25.83], [-8.24, 7.51, 25.35], [1.3, 3.61, 24.89], [-9.1, 9.59, 25.28], [-1.46, 4.92, 47.21], [-7.01, 4.72, 46.69], [-4.53, 2.14, 46.7], [-4.96, 4.09, 46.06], [-2.4, 1.75, 45.99], [-2.38, 3.83, 45.39], [-4.8, 6.16, 45.31], [-7.82, 3.68, 44.6], [-2.45, 6.19, 44.61], [-5.42, 3.52, 43.87], [0.03, 6.07, 43.86], [-3.19, 3.24, 43.2], [-5.52, 5.7, 43.18], [-5.61, 7.89, 42.48], [-3.28, 5.38, 42.48], [-6.26, 2.78, 41.77], [-0.84, 5.27, 41.77], [-3.82, 2.63, 41.09], [-6.15, 5.12, 41.09], [-1.6, 2.33, 40.36], [-3.93, 4.82, 40.36], [-4.05, 7.01, 39.63], [-1.72, 4.52, 39.63], [-4.7, 1.88, 38.95], [-7.03, 4.37, 38.95], [-2.26, 1.73, 38.26], [-4.59, 4.22, 38.26], [-4.7, 6.41, 37.53], [-2.37, 3.92, 37.53], [-2.49, 6.11, 36.81], [-7.91, 3.62, 36.81], [-0.04, 5.96, 36.12], [-5.47, 3.47, 36.12], [-5.35, 5.81, 35.44], [-3.03, 3.32, 35.44], [-3.14, 5.51, 34.71], [-5.46, 8.0, 34.71], [-0.93, 5.21, 33.98], [-6.35, 2.73, 33.98], [-6.24, 5.06, 33.3], [-3.91, 2.58, 33.3], [-3.79, 4.92, 32.61], [-6.12, 7.4, 32.61], [-1.58, 4.62, 31.88], [-3.9, 7.1, 31.88], [-7.12, 4.32, 31.16], [-1.69, 6.8, 31.16], [-4.68, 4.17, 30.47], [-2.35, 1.68, 30.47], [-2.23, 4.03, 29.77], [-4.55, 6.54, 29.78], [-7.76, 3.78, 29.03], [-2.3, 6.18, 29.07], [-5.48, 3.35, 28.46], [-0.14, 5.8, 28.05], [-3.1, 3.15, 27.59], [-5.48, 5.83, 27.78], [-5.3, 8.23, 26.89], [-2.96, 5.66, 26.95], [-6.21, 2.77, 26.4], [-0.87, 5.16, 25.86], [-4.17, 2.54, 25.33], [-6.09, 4.79, 25.9], [-4.04, 4.77, 25.33]], "largest_force_eV_per_A": 0.052}, "notes_on_the_results": {"warnings": ["NaTlO₂'s bare levels, and so the dipole, are those of its partly filled plane, and may be far from a real surface's. So may the line-up, where the crystals hardly bond.", "The joined cell has rearranged, moving an atom of O in NaTlO₂ by 1.5 Å, and another search could end elsewhere."]}, "run_times": ["structure search with the learned potential PET-MAD and D3 (268 atoms): 608 s on 16 vCPUs (AMD EPYC).", "r²SCAN+rVV10 potentials and edges of a bulk crystal in our DFT code, 2 runs (4 atoms): 4 to 12 s each on 16 vCPUs (AMD EPYC).", "HSE06 band edges of a bulk crystal in our DFT code, 2 runs (4 atoms): 7 to 8 s each on 16 vCPUs (AMD EPYC, Intel Xeon).", "r²SCAN+rVV10 relaxation of a slab in our DFT code, 3 runs (128 to 268 atoms): 94 to 1,319 s each on 16 vCPUs (Intel Xeon).", "r²SCAN+rVV10 single point of a slab in our DFT code, 3 runs (128 to 268 atoms): 107 to 295 s each on 16 vCPUs (Intel Xeon)."]}